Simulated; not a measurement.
{"property": "how strain changes a point defect's energies", "host": "zircon-type HfSiO4", "formula": "HfSiO4", "defect": "P on a site of Si paired with a vacancy of O", "symbol": "P_Si–v_O", "method": "Plane-wave PAW DFT, in a supercell of 180 sites with one k-point away from Γ, Gaussian smearing of 0.01 eV and no symmetry, at 0 K and without vibrations, dispersion or spin–orbit coupling. Each charge starts from its own lowest site, structure and spin, which a search of many sites, rebonded shapes and random moves had found in r²SCAN and HSE06, without strain and with an older build. HSE06 relaxed the atoms to 0.005 eV/Å without strain, and to 0.01 at each strain of the series. DD-r²SCAN and r²SCAN each moved the atoms again, without strain. Each method has its own lattice and elastic constants, and its cutoff's middle is 510 eV in HSE06, 570 eV in DD-r²SCAN and 570 eV in r²SCAN. DD-r²SCAN is a dielectric-dependent global hybrid on r²SCAN, whose 26.9% of exact exchange is the inverse of r²SCAN's optical permittivity. Each relaxed cell was searched for lower electronic states. A strained one starts from the unstrained structure and magnetic order, so another form may come lower under strain. Dipoles come from the stress less the perfect supercell's, averaged over the defect's own symmetry. Charged formation energies have Kumagai and Oba's correction, with r²SCAN's static permittivity and its slope in the strain. Their dipoles take the band edge's own slope, in place of the program's estimated offset.", "known_error": "Against measurements, and as a share of their mean size, HSE06 missed the volumes of 12 dopants in Si, Ge, GaAs and diamond by 20% on average, the pressure shifts of 16 levels in Si, Ge, GaAs and InP by 19%, and the traceless dipoles of 6 defects in Si and diamond by 26%, with every clear sign right. Most of those levels' shifts are largely the band's own. No other host was checked, and so no oxide or nitride.", "definitions": "Strain and stress are positive in tension. The conventional cell's a lies along x and its b in the plane of x and y, and tensors are listed as xx, yy, zz, yz, xz and xy. The elastic dipole is minus the formation energy's slope in the strain, with the atoms' chemical potentials fixed. The relaxation volume is that energy's slope in the pressure, where 1 Å³ is 6.24 meV/GPa. It's the crystal's change of volume at a fixed number of sites. An atom's listed neighbours are only its nearest, and may leave out bonds that are over about a tenth longer. So these volumes and the series leave out the new site that a vacancy's atom may take elsewhere, which its formation volume and enthalpy would include. A charged defect's values depend on where its electrons go, and have the Fermi level tied to the valence band's top unless they name the conduction band. Where a strain splits either edge, dipoles and slopes take its mean, while the series takes the highest valence state and the lowest conduction one. Under biaxial strain the crystal is a film on the named plane with a free face, and under uniaxial stress a bar along the named direction with free sides, both by linear elasticity. Slopes are for the printed orientation under each equivalent plane or direction. The series takes at each sign the one that lowers the energy most, as if the defect could turn. Each charge is oriented and turned by itself, so the difference of two charges' printed slopes needn't be a level's. The values hold only for the printed form and its copies under the host's symmetry. Any form on an unlike site or along an unlike bond wasn't strained, though it can lie close in energy and have slopes of the other sign.", "notes": ["By the search it can also take the charge +3, at which it wasn't strained."], "host_crystal": {"space_group": "I4_1/amd", "a_b_c_Å": {"HSE06": [6.591, 6.591, 5.958], "DD-r²SCAN": [6.552, 6.552, 5.937], "r²SCAN": [6.581, 6.581, 5.971]}, "volume_per_atom_Å3": {"HSE06": 10.78, "DD-r²SCAN": 10.62, "r²SCAN": 10.78}, "bulk_modulus_GPa": {"HSE06": 231, "DD-r²SCAN": 248, "r²SCAN": 235}, "elastic_constants_in_HSE06_GPa": {"C11": 438, "C12": 66, "C13": 155, "C33": 507, "C44": 116, "C66": 53}, "band_gap_eV": {"HSE06": 7.24, "DD-r²SCAN": 8.67, "r²SCAN": 5.99}, "gap_under_pressure_meV_per_GPa": {"HSE06": 24.6, "DD-r²SCAN": 24.3, "r²SCAN": 24.8}, "dipole_to_add_per_unit_charge_for_the_conduction_band_in_HSE06_eV": [5.8, 5.8, 5.3, 0.0, 0.0, 0.0]}, "states": [{"charge": 1, "net_spin_μB": 0, "structure_in_HSE06": {"point_group_within_0.1_Å": "m", "in_words": "One P has 3 O at 1.59 to 1.60 Å, and lies 0.19 Å from a site of Si, which in the perfect crystal has 4 neighbours at a mean 1.62 Å. A site of O, which in the perfect crystal has 3 neighbours at a mean 2.00 Å, is empty, with 1 P at 1.44 Å and 2 Hf at 2.22 to 2.35 Å from its middle.", "nearest_atoms_Å": ["P 0.00 -0.52 -0.50", "O 0.00 -1.78 0.46", "O -1.17 -0.70 -1.58", "O 1.17 -0.70 -1.58", "Hf 0.00 2.69 0.89", "Hf 0.00 -0.76 2.48"]}, "Bader_charges_and_volumes_in_HSE06": "P +2.38 e and 11.6 Å³; the perfect host's Hf +2.85 e and 9.4 Å³; the perfect host's O -1.54 e and 13.1 Å³; the perfect host's Si +3.30 e and 2.8 Å³", "elastic_dipole_eV": {"HSE06": [-5.7, -3.2, -9.5, -1.3, 0.0, 0.0], "DD-r²SCAN": [-5.9, -3.8, -10.1, -1.5, 0.0, 0.0], "r²SCAN": [-5.6, -3.6, -9.6, -1.5, 0.0, 0.0]}, "relaxation_volume_Å3": {"HSE06": -3.8, "DD-r²SCAN": -3.9, "r²SCAN": -3.9}, "relaxation_volume_with_the_Fermi_level_at_the_conduction_band_Å3": {"HSE06": 0.1, "DD-r²SCAN": 0.0, "r²SCAN": 0.1}, "slopes_of_the_formation_energy": {"meV_per_%_of_biaxial_strain": {"(0 0 1)": {"HSE06": 30, "DD-r²SCAN": 36, "r²SCAN": 32}}, "meV_per_%_of_strain_under_uniaxial_stress": {"[1 0 0]": {"HSE06": 27, "DD-r²SCAN": 28, "r²SCAN": 26}, "[0 1 0]": {"HSE06": 1, "DD-r²SCAN": 6, "r²SCAN": 5}}}}, {"charge": -1, "net_spin_μB": 0, "structure_in_HSE06": {"point_group_within_0.1_Å": "m", "in_words": "One P lies between the sites, with 2 O at 1.64 Å and 1 Si at 2.35 Å. A site of Si, which in the perfect crystal has 4 neighbours at a mean 1.62 Å, is empty, with 2 O at 1.60 to 1.61 Å and 1 O at 1.77 Å from its middle. A site of O, which in the perfect crystal has 3 neighbours at a mean 2.00 Å, is empty, with 2 Hf at 2.24 to 2.25 Å from its middle.", "nearest_atoms_Å": ["P 0.00 -0.26 0.55", "O -1.18 0.56 1.33", "O 1.18 0.56 1.34", "O 0.00 2.00 -0.98", "Hf 0.00 -2.68 -1.23", "Hf 0.00 0.88 -2.61", "Si 0.00 -2.33 1.67"]}, "Bader_charges_and_volumes_in_HSE06": "P +0.95 e and 15.5 Å³", "elastic_dipole_eV": {"HSE06": [1.4, 1.9, 4.7, -1.0, 0.0, 0.0], "DD-r²SCAN": [1.3, 1.5, 3.6, -1.1, 0.0, 0.0], "r²SCAN": [1.5, 1.4, 3.9, -1.0, 0.0, 0.0]}, "relaxation_volume_Å3": {"HSE06": 1.6, "DD-r²SCAN": 1.2, "r²SCAN": 1.4}, "relaxation_volume_with_the_Fermi_level_at_the_conduction_band_Å3": {"HSE06": -2.3, "DD-r²SCAN": -2.7, "r²SCAN": -2.6}, "slopes_of_the_formation_energy": {"meV_per_%_of_biaxial_strain": {"(0 0 1)": {"HSE06": -5, "DD-r²SCAN": -6, "r²SCAN": -5}}, "meV_per_%_of_strain_under_uniaxial_stress": {"[1 0 0]": {"HSE06": 1, "DD-r²SCAN": -2, "r²SCAN": -3}, "[0 1 0]": {"HSE06": -5, "DD-r²SCAN": -3, "r²SCAN": -2}}}}, {"charge": -3, "net_spin_μB": 0, "structure_in_HSE06": {"point_group_within_0.1_Å": "1", "in_words": "One P has 1 O at 1.70 Å and 1 Hf at 2.42 Å, and lies 0.78 Å from a site of O, which in the perfect crystal has 3 neighbours at a mean 2.00 Å. A site of Si, which in the perfect crystal has 4 neighbours at a mean 1.62 Å, is empty, with 1 P at 1.21 Å, 1 O at 1.51 Å and 2 O at 1.78 to 1.82 Å from its middle. The host's other largest moves are O by 0.37 Å, O by 0.36 Å and Hf by 0.31 Å.", "nearest_atoms_Å": ["P 0.21 -0.52 -0.22", "O 0.97 0.20 1.11", "O -1.52 0.55 1.44", "O -0.19 1.92 -0.94", "Hf -0.17 -2.73 -1.15", "Hf -0.17 0.64 -2.47", "O 1.07 -3.11 0.76"]}, "Bader_charges_and_volumes_in_HSE06": "P -0.08 e and 18.6 Å³", "elastic_dipole_eV": {"HSE06": [10.9, 16.9, 12.4, -8.9, -7.6, -1.9], "DD-r²SCAN": [11.0, 17.1, 12.2, -9.3, -8.0, -1.9], "r²SCAN": [10.8, 16.3, 11.8, -8.7, -7.5, -1.9]}, "relaxation_volume_Å3": {"HSE06": 9.4, "DD-r²SCAN": 8.8, "r²SCAN": 9.0}, "relaxation_volume_with_the_Fermi_level_at_the_conduction_band_Å3": {"HSE06": -2.4, "DD-r²SCAN": -2.9, "r²SCAN": -3.0}, "slopes_of_the_formation_energy": {"meV_per_%_of_biaxial_strain": {"(0 0 1)": {"HSE06": -202, "DD-r²SCAN": -207, "r²SCAN": -198}}, "meV_per_%_of_strain_under_uniaxial_stress": {"[1 0 0]": {"HSE06": -65, "DD-r²SCAN": -66, "r²SCAN": -65}, "[0 1 0]": {"HSE06": -127, "DD-r²SCAN": -130, "r²SCAN": -123}}}}], "levels": [{"transition": "(+1/-1)", "above_the_valence_band_eV": {"HSE06": 5.76, "DD-r²SCAN": 6.68, "r²SCAN": 4.89}, "growth_of_its_distance_from_the_valence_band_meV_per_GPa": {"HSE06": 17, "DD-r²SCAN": 16, "r²SCAN": 16}, "growth_of_its_distance_from_the_conduction_band_meV_per_GPa": {"HSE06": 8, "DD-r²SCAN": 8, "r²SCAN": 8}}, {"transition": "(-1/-3)", "above_the_valence_band_eV": {"HSE06": 5.88, "DD-r²SCAN": 6.72, "r²SCAN": 4.95}, "growth_of_its_distance_from_the_valence_band_meV_per_GPa": {"HSE06": 24, "DD-r²SCAN": 24, "r²SCAN": 24}, "growth_of_its_distance_from_the_conduction_band_meV_per_GPa": {"HSE06": 0, "DD-r²SCAN": 1, "r²SCAN": 1}}], "agreement_of_the_methods": "Each of the defect's volumes and slopes has 3 methods. Of the 13 that aren't close to zero, they agree on every sign, and their range is a median 6% of the largest size. They agree on the order of the charges' volumes.", "series_in_HSE06": {"hydrostatic_pressure": {"volume_change_%": [-1.5, 0.0, 1.5], "pressure_GPa": [3.61, 0.0, -3.33], "band_gap_eV": [7.323, 7.238, 7.152], "charge_+1": {"change_in_formation_energy_meV": [-88, 0, 75], "the_same_at_the_conduction_band_meV": [-4, 0, -11], "mean_distance_from_P_to_its_3_nearest_O_Å": [1.59, 1.594, 1.599], "mean_distance_from_an_empty_site_of_O_to_its_neighbours_Å": [1.98, 2.002, 2.024]}, "charge_-1": {"change_in_formation_energy_meV": [20, 0, -46], "mean_distance_from_P_to_its_2_nearest_O_Å": [1.634, 1.639, 1.643], "mean_distance_from_an_empty_site_of_O_to_its_neighbours_less_any_that_has_left_its_site_Å": [2.22, 2.245, 2.272]}, "charge_-3": {"change_in_formation_energy_meV": [175, 0, -215], "mean_distance_from_P_to_its_1_nearest_O_Å": [1.686, 1.697, 1.708]}, "(+1/-1)_above_the_valence_band_eV": [5.817, 5.763, 5.702], "(-1/-3)_above_the_valence_band_eV": [5.961, 5.884, 5.799]}, "biaxial_strain_on_(0 0 1)": {"strain_%": [-2.0, -1.0, 0.0, 1.0, 2.0], "stress_GPa": [-9.11, -4.33, 0.0, 3.88, 7.31], "volume_change_per_unit_strain": 1.39, "band_gap_eV": [7.374, 7.32, 7.238, 7.15, 7.062], "rise_of_the_valence_top_beyond_its_mean_slope_meV": [-2, 1, 0, 5, 11], "charge_+1": {"change_in_formation_energy_meV": [-119, -41, 0, 20, 17], "the_same_at_the_conduction_band_meV": [17, 40, 0, -68, -159], "mean_distance_from_P_to_its_3_nearest_O_Å": [1.589, 1.592, 1.594, 1.596, 1.597], "mean_distance_from_an_empty_site_of_O_to_its_neighbours_Å": [1.967, 1.985, 2.002, 2.019, 2.035]}, "charge_-1": {"change_in_formation_energy_meV": [-51, -12, 0, -25, -84], "mean_distance_from_P_to_its_2_nearest_O_Å": [1.626, 1.632, 1.639, 1.645, 1.651], "mean_distance_from_an_empty_site_of_O_to_its_neighbours_less_any_that_has_left_its_site_Å": [2.213, 2.229, 2.245, 2.262, 2.278]}, "charge_-3": {"change_in_formation_energy_meV": [256, 157, 0, -232, -512], "mean_distance_from_P_to_its_1_nearest_O_Å": [1.671, 1.684, 1.697, 1.708, 1.716]}, "(+1/-1)_above_the_valence_band_eV": [5.797, 5.778, 5.763, 5.741, 5.713], "(-1/-3)_above_the_valence_band_eV": [6.037, 5.968, 5.884, 5.78, 5.669], "notes": ["At +2%, the two levels of the charge -1 are in reverse order, so it isn't stable at any Fermi level there."]}, "uniaxial_stress_along_[1 0 0]_unless_another_is_named": {"strain_%": [-1.0, 0.0, 1.0], "stress_GPa": [-4.05, 0.0, 3.74], "volume_change_per_unit_strain": 0.66, "band_gap_eV": [7.277, 7.238, 7.197], "charge_+1": {"direction": ["[1 0 0]", null, "[0 1 0]"], "change_in_formation_energy_meV": [-30, 0, -7], "the_same_at_the_conduction_band_meV": [9, 0, -48], "mean_distance_from_P_to_its_3_nearest_O_Å": [1.594, 1.594, 1.596], "mean_distance_from_an_empty_site_of_O_to_its_neighbours_Å": [2.008, 2.002, 2.024]}, "charge_-1": {"direction": ["[1 0 0]", null, "[0 1 0]"], "change_in_formation_energy_meV": [-3, 0, -20], "mean_distance_from_P_to_its_2_nearest_O_Å": [1.636, 1.639, 1.642], "mean_distance_from_an_empty_site_of_O_to_its_neighbours_less_any_that_has_left_its_site_Å": [2.255, 2.245, 2.271]}, "charge_-3": {"direction": ["[1 0 0]", null, "[0 1 0]"], "change_in_formation_energy_meV": [53, 0, -142], "mean_distance_from_P_to_its_1_nearest_O_Å": [1.697, 1.697, 1.708]}, "(+1/-1)_above_the_valence_band_eV": [5.776, 5.763, 5.757], "(-1/-3)_above_the_valence_band_eV": [5.912, 5.884, 5.822]}}, "run_times": ["HSE06 relaxation and search for lower states of the perfect supercell, in the DFT code (180 atoms): 38 s on one H200.", "HSE06 relaxation and search for lower states, in the DFT code, 3 runs (179 atoms): 45 to 57 s each on one H100.", "HSE06 relaxations and searches for lower states under strain of the perfect supercell, in the DFT code, 4 runs (180 atoms): 69 to 143 s each on one H200.", "HSE06 relaxations and searches for lower states under strain, in the DFT code, 3 runs (179 atoms): 342 to 385 s each on one H100.", "DD-r²SCAN relaxation and search for lower states of the perfect supercell, in the DFT code (180 atoms): 55 s on one H200.", "DD-r²SCAN relaxation and search for lower states, in the DFT code, 3 runs (179 atoms): 74 to 101 s each on one H100.", "r²SCAN relaxation and search for lower states of the perfect supercell, in the DFT code (180 atoms): 201 s on 16 vCPUs (AMD EPYC).", "r²SCAN relaxation and search for lower states, in the DFT code, 3 runs (179 atoms): 275 to 364 s each on 16 vCPUs (Intel Xeon)."]}